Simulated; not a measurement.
{"formula": "Y3Pt2Sn4", "space_group": "C2/m", "property": "plasma frequency and Fermi velocity", "method": {"name": "r²SCAN", "program": "The DFT code and BoltzTraP2 26.3.1", "known_error": "In our tests on 28 metals, its plasma frequencies missed the measured ones by 13% in the median and were mostly too high, most of all in the magnets Fe and FeSn, at 1.7 and 2.6 times the measured."}, "notes": ["BoltzTraP2 interpolated the bands from 746 irreducible k-points. The sums over the Fermi surface are at 300 K, without spin–orbit coupling. The plasma frequency is Drude's, unscreened. All electrons are taken to have one mean free path λ, which isn't calculated. Correlations that make electrons heavier are left out."], "caution": "The crystal's structure or ground state is in some doubt; see the notes after the results.", "values": {"plasma_frequency_eV": 2.72, "rms_fermi_velocity_1e5_m_per_s": 4.06, "resistivity_times_mean_free_path_1e-16_ohm_m2": 29.6, "lowest_plasma_frequency_eV": 2.34, "highest_plasma_frequency_eV": 3.2, "resistivity_times_mean_free_path_along_best_axis_1e-16_ohm_m2": 21.6, "resistivity_times_mean_free_path_along_worst_axis_1e-16_ohm_m2": 44.2}, "structure": {"cell": {"a": 11.276, "b": 4.589, "c": 8.905, "beta": 106.8}, "sites": [["Y", "2a", 0, 0, 0], ["Y", "4i", 0.3228, 0, 0.3559], ["Pt", "4i", 0.3789, 0, 0.6987], ["Sn", "4i", 0.0324, 0, 0.3595], ["Sn", "4i", 0.2942, 0, 0.9419]], "relaxed_in": "r²SCAN", "starting_structure": "a guess, made by putting other elements into a known structure and scaling its cell"}, "ground_state": {"method": "r²SCAN", "program": "dft", "energy_above_hull_meV_per_atom": 153, "magnetic_order": "none"}, "notes_on_the_results": {"notes": ["The plasma frequency is 3.20 eV at 8° from the normal to the bc plane, 2.54 along b and 2.34 at 8° from c, with a root mean square of 2.72. On their own k-mesh, these sums have 0.42 states per eV and atom at the Fermi level.", "The resistivity times λ is 21.6 × 10⁻¹⁶ Ω m² at 7° from the normal to the bc plane, 30.7 along b and 44.2 at 7° from c, with a harmonic mean of 29.6.", "The remaining notes are on the crystal's structure and ground state.", "Started from a learned potential's guess instead, DFT relaxes the crystal into another form, with space group C2/m and 23.73 Å³ per atom, which is 38 meV per atom lower, and which the energy above the hull doesn't count."]}, "run_times": {"this_property": ["r²SCAN single point with band energies, 5 runs (9 atoms, 240 k-points): from 12 s (bands at 264 k-points) to 29 s (bands at 746 k-points) on 16 vCPUs (AMD EPYC), summing to 95 s.", "BoltzTraP2, band interpolation and Boltzmann transport, 3 runs (9 atoms, 6 bands): from 3 s (112 irreducible k-points) to 5 s (746 irreducible k-points) on 4 vCPUs (AMD EPYC), summing to 12 s.", "Together these used 26 vCPU-minutes."]}}